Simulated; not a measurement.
{"title": "Diffusion of V through Nb₂N, as an interstitial", "series": ["Guests in Nb₂N, between the sites", "V in conducting nitrides, between the sites"], "method": "Plane-wave PAW DFT in our DFT code, in a neutral periodic cell of the ideal crystal, of fixed size, at 0 K, with no zero-point energy or spin–orbit coupling. The learned potential PET-OMat-S 1.0 proposed starting structures, and gives none of the values. r²SCAN relaxed them with quicker settings: a 2×2×2 k-mesh, a smearing of 0.2 eV, coarser grids, larger cores for a host's late metals, and plane waves that fade out around 390 eV. r²SCAN's energies are single points at those structures, on a 6×6×6 mesh (interpolated from a coarser one) with that cutoff at 510 eV and a search for lower electronic and magnetic states, and are extrapolated from a smearing of 0.1 eV to none. PBEsol, RPBE and optB86b-vdW gave single points on the coarse mesh, with spin only where r²SCAN has moments and with those structures stretched to each one's own lattice, and take r²SCAN's correction for the mesh.", "search": "The potential found 24 forms and tried 85 paths between them. r²SCAN then made 37 relaxations, screened the saddles that could matter by single points, and made 34 climbing-image elastic bands, from bent starts. No saddle's vibrations were calculated. The search lets the guest push out a host atom that stays near, but adds no other defect to the ideal crystal. This is diffusion through the perfect lattice, while in a real film grain boundaries are often much faster.", "definitions": "The migration barrier is the highest saddle of the lowest path found on which the guest can travel without end, over the defect's lowest form. The highest saddle over the guest's own element is the solution energy plus the barrier. The guest comes from body-centred cubic V. A relaxation volume is by how much the defect would swell the crystal at a fixed shape (which the bulk modulus also assumes), and directions are on the conventional cell's three axes.", "known_errors": "Interstitials' barriers in compounds haven't been checked against measurements. In tests, a final mesh 1.6 times as dense moved 9 barriers by 0.01 eV on average (0.4% of their size, and 0.03 eV at most), and 21 vacancies' formation energies by 0.03 eV on average (1.4% of their size, and 0.13 eV at most). Cells of twice the size moved 14 barriers by 0.09 eV on average (3.0% of their size, and 0.39 eV at most), and 12 vacancies' formation energies by 0.07 eV on average (2.3% of their size, and 0.29 eV at most). VASP in our DFT code's place moved 7 barriers by 0.01 eV on average (0.3% of their size, and 0.02 eV at most), and 4 vacancies' formation energies by 0.01 eV on average (0.3% of their size, and 0.02 eV at most). The search can miss a lower path or form. Of 53 routes that a test searched again, twice as hard and with other potentials, 4 ended with a saddle or a resting form over 0.1 eV lower, and 2 with one that much higher, by up to 23% of the barrier. ", "host": {"name": "Nb₂N", "structure": "ε-Fe₂N type, a hexagonal metal with half its octahedral holes filled", "space_group": "P-31m (162)", "r²SCAN lattice constants, Å": [5.304, 5.304, 4.977], "r²SCAN bulk modulus, GPa": 270, "supercell": "108 sites, at least 11.72 Å from their images", "formation energy, eV per atom": {"r²SCAN": -1.05, "PBEsol": -1.07, "RPBE": -0.81, "optB86b-vdW": -1.05}, "r²SCAN mean Bader charges, e": {"Nb": 0.89, "N": -1.78}, "r²SCAN chemical potentials, in eV from the pure elements'": {"Nb-rich": {"Nb": 0.0, "N": -3.15}, "N-rich": {"Nb": -1.58, "N": 0.0}}}, "values": {"migration barrier, eV": {"r²SCAN": 0.49, "PBEsol": 0.41, "RPBE": 0.4, "optB86b-vdW": 0.41}, "solution energy, eV": {"r²SCAN": 5.65, "PBEsol": 5.74, "RPBE": 5.64, "optB86b-vdW": 5.56}, "highest saddle over the guest's own element, eV": {"r²SCAN": 6.15, "PBEsol": 6.15, "RPBE": 6.04, "optB86b-vdW": 5.97}, "directions": "That barrier is for travel within the (0 0 1) plane or any equivalent.", "migration barrier in all three dimensions (an upper bound), eV": {"r²SCAN": 0.63, "PBEsol": 0.65, "RPBE": 0.56, "optB86b-vdW": 0.64}, "with the guest never resting on a host atom's site": {"lowest such form over the lowest of all, eV": {"r²SCAN": 0.05, "PBEsol": 0.0, "RPBE": 0.0, "optB86b-vdW": 0.0}, "migration barrier from that form, eV": {"r²SCAN": 0.45, "PBEsol": 0.41, "RPBE": 0.4, "optB86b-vdW": 0.41}}, "agreement": "r²SCAN, PBEsol, RPBE and optB86b-vdW put the migration barrier from 0.40 to 0.49 eV, a spread of 18% of r²SCAN's value."}, "rates": {"about": "Each is log₁₀ of a rate in s⁻¹, as ν exp(−E/kT) with that functional's energy. ν is 3.5 THz, the frequency in a sine-shaped well of the limiting hop's r²SCAN height, length and mass. That leaves out the entropy and the number of equivalent hops, which can add two or more decades, and an error of 0.1 eV is 0.75 decades at 400 °C.", "one interstitial's passages over the highest saddle": {"100 °C": {"r²SCAN": 5.9, "PBEsol": 7.0, "RPBE": 7.1, "optB86b-vdW": 7.0}, "400 °C": {"r²SCAN": 8.8, "PBEsol": 9.5, "RPBE": 9.5, "optB86b-vdW": 9.5}, "800 °C": {"r²SCAN": 10.2, "PBEsol": 10.6, "RPBE": 10.7, "optB86b-vdW": 10.6}}}, "the lowest form, in r²SCAN": {"form": "The guest is on a site of N, 0.1 Å from its centre. An atom of N lies off the sites, 2.18 Å from the guest.", "guest's nearest atoms' distances, Å": {"N": [2.18], "Nb": [2.39, 2.39, 2.39, 2.41, 2.41, 2.42]}, "guest's Bader charge, e": -0.25, "guest's Bader volume, Å³": 13.2, "guest's moment, μB": 0.0, "relaxation volume, Å³": 16.8, "atoms around the guest (x y z from it, Å)": "N -0.01 0.01 2.18; Nb 1.16 -1.64 1.29; Nb -2.01 -0.16 1.27; Nb 0.84 1.84 1.28; Nb 1.92 -0.14 -1.45; Nb -1.11 -1.57 -1.46; Nb -0.83 1.75 -1.44; N 2.76 -1.59 -0.11; N -2.78 -1.57 -0.11; N 0.01 3.21 -0.11"}, "the highest saddle, in r²SCAN": {"on a hop in which": "the guest moves 1.71 Å", "guest's nearest atoms' distances, Å": {"N": [2.16, 2.39], "Nb": [2.19, 2.21, 2.35, 2.68, 2.76, 2.8]}, "guest's Bader charge, e": 0.07, "guest's Bader volume, Å³": 11.8, "guest's moment, μB": 0.0, "relaxation volume, Å³": 15.3, "atoms around the guest (x y z from it, Å)": "N 0.38 -0.67 -2.02; Nb -1.79 -0.85 -0.95; Nb 1.67 1.01 -1.03; Nb -0.71 0.91 2.04; N -2.20 0.83 0.44; Nb 1.24 -2.22 -0.85; Nb 2.11 -0.62 1.66; Nb -0.46 -2.18 1.70; Nb -1.31 2.37 -0.77; N 0.40 -0.68 3.04; N 0.44 2.44 -2.10; N 3.13 0.87 0.46; Nb -0.49 0.83 -3.27"}, "path": {"about": "Energies here are r²SCAN's with the quicker settings, over form A, which is the lowest with the final ones. These hops can be repeated without end, and each round advances the guest by 2.65 Å along [0 1 0] on average.", "forms": {"A": {"energy, eV": 0.0, "form": "The guest is on a site of N, 0.1 Å from its centre. An atom of N lies off the sites, 2.18 Å from the guest."}, "B": {"energy, eV": 0.08, "form": "The guest lies off the sites, 1.48 Å from the nearest. Empty or shared site: Nb (1.5 Å from the guest). An atom of Nb (2.2 Å from the guest) lies off the sites, 2.06 Å from an atom of N."}, "C": {"energy, eV": 0.14, "form": "The guest lies off the sites, 2.14 Å from the nearest."}, "D": {"energy, eV": 0.35, "form": "The guest lies off the sites, 1.11 Å from the nearest. Empty or shared site: Nb (1.1 Å from the guest). An atom of Nb lies off the sites, 2.03 Å from the guest."}}, "hops": [{"from": "B", "to": "C", "in which": "the guest moves 0.81 Å", "top, eV": 0.26}, {"from": "C", "to": "D", "in which": "the guest moves 1.71 Å", "top, eV": 0.53}, {"from": "D", "to": "C", "in which": "the guest moves 1.71 Å", "top, eV": 0.53}, {"from": "C", "to": "B", "in which": "the guest moves 0.81 Å", "top, eV": 0.26}]}, "run_times": ["r²SCAN relaxation of the perfect supercell, in our DFT code (108 atoms): 61 s on 16 vCPUs (AMD EPYC).", "r²SCAN single points at the full cutoff, on the fine mesh with a search for lower electronic states, and on the coarse mesh, in our DFT code (108 atoms): 679 s on 16 vCPUs (AMD EPYC).", "single points in PBEsol, RPBE, optB86b-vdW, in our DFT code (108 atoms): 146 s on 8 vCPUs (AMD EPYC).", "relaxations of a reference crystal or molecule in each functional, in our DFT code, 8 runs (1 to 9 atoms): 7 to 87 s each on 8 vCPUs (AMD EPYC).", "a search for forms and paths with the learned potential PET-OMat-S 1.0, which only proposes structures (109 atoms): 1,159 s on 8 vCPUs (AMD EPYC).", "a stretch of the search for the lowest path, which is many r²SCAN relaxations and elastic bands, in our DFT code (109 atoms): 1,041 s on one H100.", "r²SCAN single points at the full cutoff, on the fine mesh with a search for lower electronic states, and on the coarse mesh, in our DFT code, 9 runs (109 atoms): 33 to 44 s each on one H100.", "single points in PBEsol, RPBE, optB86b-vdW, in our DFT code (109 atoms): 58 s on one H100."]}